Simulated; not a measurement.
{"formula": "Ta7Mn6", "space_group": "R-3m", "property": "orbital make-up of the electronic states", "method": {"name": "r²SCAN, with Löwdin's projections of the states", "program": "our DFT code", "known_error": "In our tests on 61 crystals, our DFT code and VASP agreed within 0.05 eV on a centre and 1 point on a share nine times in ten, but another choice of orbitals often changes a share by 10 to 60% of itself, and typically moves a centre by 0.1 eV, or by 0.3 for an early metal's d and 0.7 for a metal's p."}, "notes": ["Our DFT code projects the states on free atoms' orbitals, made orthogonal by Löwdin's method, and our own script averages over energy, so counts and shares are approximate.", "A shell's centre is the mean energy of the middle 80% of its filled states, over all its element's atoms, and its marks are the means around their 10% and 90% points. Its count includes its share of the bonds, so a formally empty shell has one too.", "Energies are from the Fermi level, and states are counted down to −12 eV, or −17 for Ta 5d. A shell may have gaps between its marks, so its centre is a mean and needn't be a level. Weight in a distant band can pull a mark far out, and the centre too.", "Densities of states are of both spins, and are converged to about 5%, except beside narrow peaks and in dips. Those at the Fermi level are averaged over about 0.1 eV, so beside a steep edge they take in its tail.", "The rest of the states lies in shells that aren't named, such as most elements' outer s, or in no orbital, as between the atoms. Most metals' empty p shells aren't projected on, so their neighbours' counts and shares take in part of that weight.", "These states are calculated without spin–orbit coupling, which would split Ta 5d.", "The remaining notes are on the crystal's structure and ground state.", "r²SCAN can give a metal moments that are too large, or that the real one lacks, and can choose the wrong order."], "caution": "The crystal's structure or ground state is in some doubt; see the notes after the results.", "structure": {"cell": {"a": 4.998, "c": 27.702}, "sites": [["Ta", "3a", 0, 0, 0], ["Ta", "6c", 0, 0, 0.1632], ["Ta", "6c", 0, 0, 0.3522], ["Ta", "6c", 0, 0, 0.4535], ["Mn", "18h", 0.1626, 0.8374, 0.7438]], "relaxed_in": "r²SCAN", "starting_structure": "a guess, made by putting other elements into another crystal's structure, and relaxing or resizing it with learned potentials"}, "values": {"filled_shells": {"Ta 5d": {"electrons_per_atom": 4.1, "centre_eV": -2.11, "lower_mark_eV": -4.3, "upper_mark_eV": -0.5}, "Mn 3d": {"electrons_per_atom": 5.7, "centre_eV": -2.34, "lower_mark_eV": -4.1, "upper_mark_eV": -0.7}}, "states_at_the_fermi_level_per_eV_per_atom": 0.82, "mean_states_per_eV_per_atom_in_ranges_from_the_fermi_level": {"−1.5 to 0 eV": 1.17, "−0.3 to 0 eV": 0.87, "0 to 0.3 eV": 0.76, "0 to 1.5 eV": 0.84}, "shares_at_the_fermi_level_percent": {"Ta 5d": 47, "Mn 3d": 39, "the rest": 14}, "states_at_the_fermi_level_per_eV_per_atom_of_its_element": {"Ta 5d": 0.71, "Mn 3d": 0.7}}, "ground_state": {"method": "r²SCAN", "program": "our DFT code", "energy_above_hull_meV_per_atom": 47, "magnetic_order": "antiferromagnetic"}, "notes_on_the_results": {"notes": ["Within 1.5 eV of the Fermi level the density of states, per eV and atom and averaged over about 0.1 eV, is highest (1.58) at −1.25 eV. Within 1.5 eV of the Fermi level it is lowest (0.71) at +0.65 eV.", "The remaining notes are on the crystal's structure and ground state.", "In its magnetic order, a distortion strains the crystal by up to 0.8% and shifts atoms by up to 0.04 Å, which is averaged out in the structure that is given."]}, "run_times": {"this_property": ["Our DFT code, r²SCAN single point with density of states (26 atoms, 140 k-points, 728-point k-mesh for the density of states, spin-polarised): 18 min on 16 vCPUs (Intel Xeon)."]}}